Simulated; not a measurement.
{"series": "Core-level shifts of the host's atoms around a guest on a site of Ga next to an interstitial Ga in β-Ga₂O₃", "what_changes": "the guest and the charge, and with them at times the shape or the kind of site", "about": "These values are gathered from the members' own records, and the series may have further members that aren't given here. A pair of members is compared in the methods that have both. The methods disagree on it if two put it in opposite orders, each by more than any stated margin, and it's otherwise too close to tell if one is within that margin. Signs are counted likewise. A percentage is null where the mean size is within the margin. Agreement between methods doesn't show that they're right.", "quantities": [{"quantity": "the Ga 2p shift of the defect's own Ga, or else of the one whose bonds it changes most, or if our count of bonds finds none, of the one within 5.5 Å that has the largest initial-state shift, against its own site in the perfect crystal (or, if it's on none, the mean of the sites), in eV", "methods_and_checks": ["Each is a ΔSCF shift in VASP, with a whole core hole, on r²SCAN's structure in a cell of 170 sites, and is positive for a higher binding energy. A small v is a vacancy. This method missed its lab check: r²SCAN's shifts of hosts' atoms were a mean 56% off those measured for the same bonds at surfaces, at interfaces and in films, mostly too large at charged defects and too small at neutral ones, and its shifts of guests were 89% off. That of Si–H in silicon had the wrong sign, and no metal's line was checked."], "members": [{"member": "Al_Ga–Ga_i(+1)", "note": "The Ga is part of the defect itself, on no site of Ga's own or sharing one, and has 4 O at 1.95 to 2.05 Å, 1 Ga at 2.26 Å and 1 Al at 2.60 Å. The site of Ga that holds Al is of kind 1 of 2, which has 4 O at 1.84 to 1.87 Å in the perfect crystal.", "r²SCAN": -0.32, "HSE06": -0.4, "PBEsol": -0.21}, {"member": "Al_Ga–Ga_i(+3)", "note": "The Ga is part of the defect itself, on no site of Ga's own or sharing one, and has 4 O at 1.75 to 1.92 Å and 1 Ga at 2.61 Å. The empty site of Ga is of kind 1 of 2, which has 4 O at 1.84 to 1.87 Å in the perfect crystal.", "r²SCAN": 1.77, "HSE06": 1.79, "PBEsol": 1.7}, {"member": "Ca_Ga–Ga_i(+2)", "note": "The Ga is part of the defect itself, on no site of Ga's own or sharing one, and has 4 O at 1.77 to 1.89 Å. The empty site of Ga is of kind 1 of 2, which has 4 O at 1.84 to 1.87 Å in the perfect crystal. The site of Ga that holds Ca is of kind 2 of 2, which has 6 O at 1.94 to 2.07 Å in the perfect crystal.", "r²SCAN": 1.24, "HSE06": 1.26, "PBEsol": 1.2}, {"member": "Ca_Ga–Ga_i(0)", "note": "The Ga is part of the defect itself, on no site of Ga's own or sharing one, and has 4 O at 1.94 to 2.04 Å and 1 Ga at 2.25 Å. The site of Ga that holds Ca is of kind 2 of 2, which has 6 O at 1.94 to 2.07 Å in the perfect crystal. Another Ga's initial-state shift in r²SCAN is the other way, +0.37 eV against this one's -0.03.", "r²SCAN": -0.67, "HSE06": -0.76, "PBEsol": -0.55}, {"member": "In_Ga–Ga_i(+1)", "note": "The Ga is part of the defect itself, on no site of Ga's own or sharing one, and has 4 O at 1.86 to 2.13 Å and 1 Ga at 2.26 Å. The empty site of Ga is of kind 2 of 2, which has 6 O at 1.94 to 2.07 Å in the perfect crystal. The site of Ga that holds In is of kind 2 of 2, which has 6 O at 1.94 to 2.07 Å in the perfect crystal.", "r²SCAN": -0.3, "HSE06": -0.37, "PBEsol": -0.2}, {"member": "In_Ga–Ga_i(+3)", "note": "The Ga is part of the defect itself, on no site of Ga's own or sharing one, and has 4 O at 1.75 to 1.90 Å. The empty site of Ga is of kind 1 of 2, which has 4 O at 1.84 to 1.87 Å in the perfect crystal. The site of Ga that holds In is of kind 2 of 2, which has 6 O at 1.94 to 2.07 Å in the perfect crystal.", "r²SCAN": 1.77, "HSE06": 1.8, "PBEsol": 1.7}, {"member": "Mg_Ga–Ga_i(+2)", "note": "The Ga is part of the defect itself, on no site of Ga's own or sharing one, and has 4 O at 1.76 to 1.89 Å and 1 Mg at 2.55 Å. The empty site of Ga is of kind 1 of 2, which has 4 O at 1.84 to 1.87 Å in the perfect crystal. The site of Ga that holds Mg is of kind 2 of 2, which has 6 O at 1.94 to 2.07 Å in the perfect crystal.", "r²SCAN": 1.32, "HSE06": 1.34, "PBEsol": 1.28}, {"member": "Mg_Ga–Ga_i(0)", "note": "The Ga is part of the defect itself, on no site of Ga's own or sharing one, and has 3 O at 1.79 to 1.94 Å, 1 Ga at 2.22 Å and 1 Mg at 2.56 Å. The site of Ga that holds Mg is of kind 2 of 2, which has 6 O at 1.94 to 2.08 Å in the perfect crystal.", "r²SCAN": -0.63, "HSE06": -0.73, "PBEsol": -0.5}, {"member": "Zn_Ga–Ga_i(+2)", "note": "The Ga is part of the defect itself, on no site of Ga's own or sharing one, and has 4 O at 1.81 to 1.94 Å. The empty site of Ga is of kind 1 of 2, which has 4 O at 1.84 to 1.87 Å in the perfect crystal.", "r²SCAN": 1.17, "HSE06": 1.17, "PBEsol": 1.08}], "agreement": {"margin": 0.1, "all methods": {"on_each_member's_sign": {"agree": 9, "disagree": 0}, "on_each_pair's_order": {"agree": 31, "disagree": 0, "too_close_to_tell": 5}}, "HSE06 against r²SCAN": {"on_each_member's_sign": {"agree": 9, "disagree": 0}, "on_each_pair's_order": {"agree": 31, "disagree": 0, "too_close_to_tell": 5}, "mean_difference": -0.0278, "mean_absolute_difference_as_percent_of_the_mean_size": 4.7, "mean_absolute_difference_in_changes_between_members_as_percent_of_their_mean_size": 5.2}, "PBEsol against r²SCAN": {"on_each_member's_sign": {"agree": 9, "disagree": 0}, "on_each_pair's_order": {"agree": 31, "disagree": 0, "too_close_to_tell": 5}, "mean_difference": 0.0167, "mean_absolute_difference_as_percent_of_the_mean_size": 8.4, "mean_absolute_difference_in_changes_between_members_as_percent_of_their_mean_size": 9.0}}}, {"quantity": "the O 1s shift of any O that is bonded to H, or else of the defect's own O, or else of the one whose bonds it changes most, or if our count of bonds finds none, of the one within 5.5 Å that has the largest initial-state shift, against its own site in the perfect crystal (or, if it's on none, the mean of the sites), in eV", "methods_and_checks": ["Each is a ΔSCF shift in VASP, with a whole core hole, on r²SCAN's structure in a cell of 170 sites, and is positive for a higher binding energy. A small v is a vacancy. This method missed its lab check: r²SCAN's shifts of hosts' atoms were a mean 56% off those measured for the same bonds at surfaces, at interfaces and in films, mostly too large at charged defects and too small at neutral ones, and its shifts of guests were 89% off. That of Si–H in silicon had the wrong sign, and no metal's line was checked."], "members": [{"member": "Al_Ga–Ga_i(+1)", "note": "The O is on or near a site of its own, 1.7 Å from the nearest part of the defect, and has 1 Al at 1.72 Å and 2 Ga at 1.85 to 1.92 Å. The site of Ga that holds Al is of kind 1 of 2, which has 4 O at 1.84 to 1.87 Å in the perfect crystal.", "r²SCAN": 0.43, "HSE06": 0.41, "PBEsol": 0.39}, {"member": "Al_Ga–Ga_i(+3)", "note": "The O is on or near a site of its own, 1.7 Å from the nearest part of the defect, and has 1 Al at 1.84 Å and 3 Ga at 1.85 to 2.16 Å. The empty site of Ga is of kind 1 of 2, which has 4 O at 1.84 to 1.87 Å in the perfect crystal.", "r²SCAN": 1.69, "HSE06": 1.73, "PBEsol": 1.6}, {"member": "Ca_Ga–Ga_i(+2)", "note": "The O is on or near a site of its own, 1.8 Å from the nearest part of the defect, and has 4 Ga at 1.88 to 2.22 Å and 1 Ca at 2.59 Å. The empty site of Ga is of kind 1 of 2, which has 4 O at 1.84 to 1.87 Å in the perfect crystal. The site of Ga that holds Ca is of kind 2 of 2, which has 6 O at 1.94 to 2.07 Å in the perfect crystal.", "r²SCAN": 1.28, "HSE06": 1.32, "PBEsol": 1.21}, {"member": "Ca_Ga–Ga_i(0)", "note": "The O is on or near a site of its own, 2.2 Å from the nearest part of the defect, and has 2 Ga at 1.79 to 1.86 Å and 1 Ca at 2.17 Å. The site of Ga that holds Ca is of kind 2 of 2, which has 6 O at 1.94 to 2.07 Å in the perfect crystal. Another O's initial-state shift in r²SCAN is the other way, +0.50 eV against this one's -1.06.", "r²SCAN": -0.93, "HSE06": -0.95, "PBEsol": -0.87}, {"member": "In_Ga–Ga_i(+1)", "note": "The O is on or near a site of its own, 2.0 Å from the nearest part of the defect, and has 3 Ga at 1.86 to 2.04 Å and 1 In at 2.20 Å. The empty site of Ga is of kind 2 of 2, which has 6 O at 1.94 to 2.07 Å in the perfect crystal. The site of Ga that holds In is of kind 2 of 2, which has 6 O at 1.94 to 2.07 Å in the perfect crystal.", "r²SCAN": 0.15, "HSE06": 0.13, "PBEsol": 0.19}, {"member": "In_Ga–Ga_i(+3)", "note": "The O is on or near a site of its own, 2.2 Å from the nearest part of the defect, and has 3 Ga at 1.90 to 2.06 Å and 1 In at 2.22 Å. The empty site of Ga is of kind 1 of 2, which has 4 O at 1.84 to 1.87 Å in the perfect crystal. The site of Ga that holds In is of kind 2 of 2, which has 6 O at 1.94 to 2.07 Å in the perfect crystal.", "r²SCAN": 1.49, "HSE06": 1.53, "PBEsol": 1.43}, {"member": "Mg_Ga–Ga_i(+2)", "note": "The O is on or near a site of its own, 2.0 Å from the nearest part of the defect, and has 3 Ga at 1.88 to 2.03 Å and 1 Mg at 1.98 Å. The empty site of Ga is of kind 1 of 2, which has 4 O at 1.84 to 1.87 Å in the perfect crystal. The site of Ga that holds Mg is of kind 2 of 2, which has 6 O at 1.94 to 2.07 Å in the perfect crystal.", "r²SCAN": 0.74, "HSE06": 0.75, "PBEsol": 0.71}, {"member": "Mg_Ga–Ga_i(0)", "note": "The O is on or near a site of its own, 2.2 Å from the nearest part of the defect, and has 3 Ga at 1.91 to 1.93 Å and 1 Mg at 2.23 Å. The site of Ga that holds Mg is of kind 2 of 2, which has 6 O at 1.94 to 2.08 Å in the perfect crystal. Another O's initial-state shift in r²SCAN is the other way, +0.57 eV against this one's -0.73.", "r²SCAN": -0.85, "HSE06": -0.89, "PBEsol": -0.73}, {"member": "Zn_Ga–Ga_i(+2)", "note": "The O is on or near a site of its own, 2.0 Å from the nearest part of the defect, and has 3 Ga at 1.87 to 2.18 Å and 1 Zn at 2.00 Å. The empty site of Ga is of kind 1 of 2, which has 4 O at 1.84 to 1.87 Å in the perfect crystal.", "r²SCAN": 0.92, "HSE06": 0.93, "PBEsol": 0.89}], "agreement": {"margin": 0.1, "all methods": {"on_each_member's_sign": {"agree": 9, "disagree": 0}, "on_each_pair's_order": {"agree": 35, "disagree": 0, "too_close_to_tell": 1}}, "HSE06 against r²SCAN": {"on_each_member's_sign": {"agree": 9, "disagree": 0}, "on_each_pair's_order": {"agree": 35, "disagree": 0, "too_close_to_tell": 1}, "mean_difference": 0.00444, "mean_absolute_difference_as_percent_of_the_mean_size": 2.8, "mean_absolute_difference_in_changes_between_members_as_percent_of_their_mean_size": 3.2}, "PBEsol against r²SCAN": {"on_each_member's_sign": {"agree": 9, "disagree": 0}, "on_each_pair's_order": {"agree": 35, "disagree": 0, "too_close_to_tell": 1}, "mean_difference": -0.0111, "mean_absolute_difference_as_percent_of_the_mean_size": 6.4, "mean_absolute_difference_in_changes_between_members_as_percent_of_their_mean_size": 7.1}}}]}